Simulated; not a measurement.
{"material": "P-4m2 AlGaAs₂(100) [zincblende (110)] on F-43m BAs(110)", "family": "junctions of semiconductors and insulators", "design": {"substrate": "BAs", "film": "AlGaAs2", "fit": 1}, "method": "One abrupt interface between two stoichiometric slabs in vacuum, at 0 K, with the film strained to the substrate. Indices are on the axes of each space group's standard setting. Each crystal was relaxed beforehand in r²SCAN+rVV10 in VASP. The learned potential PET-MAD ranked its faces and endings, and with D3 chose the arrangement, and but for magnetic metals and some other magnets set the film's thinning and inner displacements and each slab's far face, which DFT holds as they are. r²SCAN+rVV10 in our DFT code (PAW, 480 eV, dipole correction) relaxed up to 6 Å on each side of the interface, and the same atoms of each slab alone, for up to three pairs of endings. The values are those of the pair with the highest work of separation less the cost of its two cuts, which is the potential's less what the bare slabs gain in DFT. Band edges are those of the unstrained bulk crystals in HSE06, plus any spin–orbit shift from r²SCAN in VASP, lined up by the atoms' potentials in each slab's middle, and followed to the interface along any field there.", "check_against_measurements": {"summary": "The valence offsets were compared with published measurements on 103 pairs, whatever face was measured, and the conduction offsets on 40, many of them derived from measured gaps. They were 0.91 and 0.93 eV off (root mean square). Half of the valence offsets were within 0.38 eV, but 19 missed by over 1 eV, and the worst by 3.9 eV. Sorted afterwards, those with a face that is said to be made neutral by a partly filled plane, or with a warning of a field, did no better than predicting no change, and those with a gap of over 6 eV were about 1.2 eV off. The work and the dipole are unchecked. About a fifth of the library was added after this comparison: most of its magnets, ordered alloys and semimetals, every crystal of over 24 atoms, and those with Pr, Nd or a noble gas.", "properties": {"valence offset": {"bar": "missed, with a mean error in a change of 0.92 eV, against a bar of 0.35 and 1.76 for predicting no change", "least_change_taken_as_resolved": "0.95 eV"}, "conduction offset": {"bar": "missed, with a mean error in a change of 0.70 eV, against a bar of 0.35 and 1.42 for predicting no change", "least_change_taken_as_resolved": "0.95 eV"}}}, "known_limit": "Our DFT code often warns that a k-mesh, which is shifted off Γ, lacks the crystal's symmetry. For 107 bulk crystals with that warning, the HSE06 gaps were within 0.1 eV of VASP's. Its effect on the slabs is untested.", "warnings": ["Under this face, AlGaAs₂'s ordered cell has planes with unlike shares of Ga and Al, where a random alloy's are alike. So its bare levels and the values belong to this ordering and ending, and needn't be the alloy's.", "AlGaAs₂ is a small ordered cell, which stands for a crystal whose mixed atoms are usually disordered. Its gap and band edges may differ from a random one's by a few tenths of an eV.", "Nothing tests how far the two crystals would react in time, or whether this interface could be grown. Other faces, endings or oxygen contents can give very different values."], "substrate": {"formula": "BAs", "space_group": "F-43m", "lattice_lengths_A": [4.78, 4.78, 4.78], "face": "(110)", "cells_in_the_ending": 1, "outer_planes_before_relaxing": "BAs, BAs at 1.7 Å", "on_the_relaxed_bare_face": "each element's outermost atom lies at a depth of 0.0 Å for As and 0.5 Å for B", "hse06_gap_eV": 1.75, "r2scan_rvv10_gap_without_spin_orbit_coupling_eV": 1.34, "spin_orbit_coupling_included": true, "bare_ionisation_energy_eV": 5.45, "bare_electron_affinity_eV": 3.69}, "film": {"formula": "AlGaAs2", "space_group": "P-4m2", "lattice_lengths_A": [3.996, 3.996, 5.672], "face": "(100)", "cells_in_the_ending": 1, "outer_planes_before_relaxing": "GaAs, AlAs at 2.0 Å", "on_the_relaxed_bare_face": "each element's outermost atom lies at a depth of 0.0 Å for As, 0.7 Å for Ga and 2.2 Å for Al", "note": "The lattice lengths are the unstrained crystal's, and the bare levels the strained film's.", "hse06_gap_eV": 1.75, "r2scan_rvv10_gap_without_spin_orbit_coupling_eV": 1.46, "spin_orbit_coupling_included": true, "bare_ionisation_energy_eV": 5.43, "bare_electron_affinity_eV": 3.68}, "fit": "3 cells of AlGaAs₂(100) on 4 of BAs(110), with [011] along [1-10], in 64.6 Å² and 184 atoms; the film is strained by −2.3% and −2.7% in the plane and +1.6% along its normal", "values": {"valence_offset_eV": -0.54, "conduction_offset_eV": -0.54, "work_of_separation_J_per_m2": 1.13, "shortest_distance_across_A": 2.05, "interface_dipole_eV": -0.55, "alignment": "staggered (type II), with the lower conduction edge in AlGaAs₂ and the higher valence edge in BAs"}, "standard_errors": {"work_of_separation_J_per_m2": 0.01, "valence_offset_eV": 0.21, "conduction_offset_eV": 0.21, "interface_dipole_eV": 0.15, "shortest_distance_across_A": 0.03}, "definitions": {"valence_offset_eV": "The film's valence edge less the substrate's.", "conduction_offset_eV": "The film's conduction edge less the substrate's.", "work_of_separation_J_per_m2": "The energy to part the interface into two relaxed slabs, with the film still strained.", "shortest_distance_across_A": "The shortest distance between an atom of the substrate and one of the film.", "interface_dipole_eV": "How far joining raises the film's levels against the substrate's, from where a common vacuum level puts them.", "standard_errors": "Rough allowances for tied endings, a field in a slab, charge in r²SCAN's bands or a semimetal's gap on the k-mesh. They aren't statistical, and leave out the method's own error."}, "search": ["the learned potential PET-MAD, with D3's dispersion, relaxed 32 placings of 2 pairs of endings, and has a work of separation of 1.11 J/m² for this one", "BAs ends, before relaxing and in one cell of its face, in BAs, BAs at 1.7 Å", "AlGaAs₂ ends, before relaxing and in one cell of its face, in GaAs, AlAs at 2.0 Å", "AlGaAs₂'s indices are on its ordered cell's axes, and its (100) is the (110) face of its parent zincblende"], "other_endings": ["in the same DFT with AlGaAs₂ ending in AlAs, GaAs at 2.0 Å, which ranks 0.02 J/m² behind: valence offset −0.13 eV, conduction offset −0.13 eV, dipole −0.26 eV and work of separation 1.10 J/m², with a bare ionisation energy of 5.31 eV for AlGaAs₂ and As–B nearest across (its joined cell's furthest atom, of Al, moved 0.47 Å)", "another pair of endings ties with the first, in this ranking or in the potential's alone, so its values could have come first"], "bonding": "shortest distance across 2.05 Å (Ga–B, the film's atom first); contacts within 1.17 times their covalent radii and 0.7 Å of both atoms' shortest: Ga–B 3.1 per nm² at 2.05–2.20 Å, As–B 3.1 per nm² at 2.08–2.10 Å, As–As 3.1 per nm² at 2.40–2.71 Å, Ga–As 3.1 per nm² at 2.44–2.54 Å", "structure": {"cell_A": [[6.761, 0.0, 0.0], [0.0, 9.561, 0.0], [0.0, 0.0, 60.48]], "symbols": "B As B As B As B As B As B As B As B As B As B As B As B As B As B As B As B As B As B As B As B As B As B As B As B As B As B As B As B As B As B As B As B As B As B As B As B As B As B As B As B As B As B As B As B As B As B As B As B As B As B As B As B As B As B As B As B As Al As Ga As Al As Ga As Al As Ga As Al As Ga As Al As Ga As Al As Ga As Al As Ga As Al As Ga As Al As Ga As Al As Ga As Al As Ga As Al As Ga As Al As Ga As Al As Ga As Al As Ga As Al As Ga As Al As Ga As Al As Ga As", "substrate_atoms": 112, "positions_from_the_learned_potential_A": [[1.69, 2.12, 7.46], [6.76, 1.12, 6.94], [6.76, 4.78, 8.76], [1.69, 3.61, 8.78], [1.69, 2.38, 10.48], [0.0, 1.19, 10.46], [0.0, 0.0, 12.16], [1.69, 3.59, 12.16], [1.69, 2.39, 13.85], [0.0, 1.2, 13.85], [0.0, 0.0, 15.54], [1.69, 3.59, 15.54], [1.69, 2.39, 17.23], [0.0, 1.2, 17.23], [0.0, 4.78, 18.92], [1.69, 3.59, 18.92], [1.69, 2.39, 20.61], [0.0, 1.2, 20.61], [0.0, 0.0, 22.3], [1.69, 3.59, 22.3], [1.69, 2.39, 23.99], [0.0, 1.2, 23.99], [6.75, 0.02, 25.7], [1.7, 3.56, 25.69], [1.65, 2.41, 27.44], [0.04, 1.16, 27.47], [0.2, 9.37, 29.11], [1.49, 3.76, 29.05], [1.69, 6.9, 7.46], [6.76, 5.9, 6.94], [6.76, 9.56, 8.76], [1.69, 8.39, 8.78], [1.69, 7.16, 10.48], [0.0, 5.97, 10.46], [0.0, 4.78, 12.16], [1.69, 8.37, 12.16], [1.69, 7.17, 13.85], [0.0, 5.98, 13.85], [0.0, 4.78, 15.54], [1.69, 8.37, 15.54], [1.69, 7.17, 17.23], [0.0, 5.98, 17.23], [0.0, 9.56, 18.92], [1.69, 8.37, 18.92], [1.69, 7.17, 20.61], [0.0, 5.98, 20.61], [0.0, 4.78, 22.3], [1.69, 8.37, 22.3], [1.69, 7.17, 23.99], [0.0, 5.98, 23.99], [0.01, 4.75, 25.64], [1.68, 8.4, 25.64], [1.71, 7.11, 27.22], [6.74, 6.02, 27.23], [6.57, 4.98, 28.93], [1.92, 8.13, 28.93], [5.07, 2.12, 7.46], [3.38, 1.12, 6.94], [3.38, 4.78, 8.76], [5.07, 3.61, 8.78], [5.07, 2.38, 10.48], [3.38, 1.19, 10.46], [3.38, 0.0, 12.16], [5.07, 3.59, 12.16], [5.07, 2.39, 13.85], [3.38, 1.2, 13.85], [3.38, 0.0, 15.54], [5.07, 3.59, 15.54], [5.07, 2.39, 17.23], [3.38, 1.2, 17.23], [3.38, 4.78, 18.92], [5.07, 3.59, 18.92], [5.07, 2.39, 20.61], [3.38, 1.2, 20.61], [3.38, 0.0, 22.3], [5.07, 3.59, 22.3], [5.07, 2.39, 23.99], [3.38, 1.2, 23.99], [3.36, 0.03, 25.69], [5.09, 3.54, 25.7], [5.05, 2.34, 27.45], [3.36, 1.18, 27.44], [3.54, 9.41, 29.02], [4.91, 3.76, 28.98], [5.07, 6.9, 7.46], [3.38, 5.9, 6.94], [3.38, 9.56, 8.76], [5.07, 8.39, 8.78], [5.07, 7.16, 10.48], [3.38, 5.97, 10.46], [3.38, 4.78, 12.16], [5.07, 8.37, 12.16], [5.07, 7.17, 13.85], [3.38, 5.98, 13.85], [3.38, 4.78, 15.54], [5.07, 8.37, 15.54], [5.07, 7.17, 17.23], [3.38, 5.98, 17.23], [3.38, 9.56, 18.92], [5.07, 8.37, 18.92], [5.07, 7.17, 20.61], [3.38, 5.98, 20.61], [3.38, 4.78, 22.3], [5.07, 8.37, 22.3], [5.07, 7.17, 23.99], [3.38, 5.98, 23.99], [3.4, 4.73, 25.64], [5.05, 8.41, 25.65], [5.09, 7.2, 27.28], [3.39, 5.98, 27.25], [3.17, 4.91, 29.01], [5.25, 8.27, 29.04], [6.04, 8.88, 52.85], [3.94, 0.22, 53.54], [3.03, 9.13, 51.34], [0.73, 0.34, 51.23], [6.38, 9.12, 49.2], [4.1, 0.33, 49.24], [3.01, 9.13, 47.19], [0.72, 0.34, 47.19], [6.38, 9.14, 45.16], [4.11, 0.36, 45.16], [3.01, 9.13, 43.13], [0.72, 0.34, 43.13], [6.38, 9.14, 41.1], [4.11, 0.36, 41.1], [3.01, 9.13, 39.07], [0.72, 0.34, 39.07], [6.38, 9.14, 37.03], [4.11, 0.36, 37.03], [2.95, 9.07, 35.08], [0.7, 0.36, 35.02], [6.41, 9.14, 32.99], [4.09, 0.24, 33.06], [3.03, 0.35, 30.94], [0.62, 0.54, 31.01], [1.53, 5.69, 52.85], [6.19, 6.59, 53.54], [5.28, 5.95, 51.34], [2.98, 6.71, 51.23], [1.87, 5.93, 49.2], [6.35, 6.71, 49.24], [5.26, 5.94, 47.19], [2.98, 6.71, 47.19], [1.88, 5.95, 45.16], [6.36, 6.73, 45.16], [5.26, 5.94, 43.13], [2.98, 6.71, 43.13], [1.88, 5.95, 41.1], [6.36, 6.73, 41.1], [5.26, 5.94, 39.07], [2.98, 6.71, 39.07], [1.88, 5.95, 37.03], [6.36, 6.73, 37.03], [5.29, 5.99, 34.94], [2.98, 6.68, 34.93], [1.94, 5.94, 32.81], [6.43, 6.77, 32.85], [5.72, 6.24, 30.53], [3.02, 6.35, 30.55], [3.78, 2.5, 52.85], [1.68, 3.41, 53.54], [0.77, 2.76, 51.34], [5.24, 3.53, 51.23], [4.13, 2.75, 49.2], [1.84, 3.52, 49.24], [0.76, 2.75, 47.19], [5.23, 3.52, 47.19], [4.13, 2.76, 45.16], [1.86, 3.55, 45.16], [0.76, 2.75, 43.13], [5.23, 3.52, 43.13], [4.13, 2.76, 41.1], [1.86, 3.55, 41.1], [0.76, 2.75, 39.07], [5.23, 3.52, 39.07], [4.13, 2.76, 37.03], [1.86, 3.55, 37.03], [0.72, 2.76, 35.08], [5.24, 3.57, 35.04], [4.08, 2.63, 33.15], [1.89, 3.56, 33.14], [0.71, 2.89, 31.18], [5.21, 3.72, 31.35]], "relaxed_positions_A": [[1.69, 2.12, 7.46], [6.76, 1.12, 6.94], [6.76, 4.78, 8.76], [1.69, 3.61, 8.78], [1.69, 2.38, 10.48], [0.0, 1.19, 10.46], [0.0, 0.0, 12.16], [1.69, 3.59, 12.16], [1.69, 2.39, 13.85], [0.0, 1.2, 13.85], [0.0, 0.0, 15.54], [1.69, 3.59, 15.54], [1.69, 2.39, 17.23], [0.0, 1.2, 17.23], [0.0, 4.78, 18.92], [1.69, 3.59, 18.92], [1.69, 2.39, 20.61], [0.0, 1.2, 20.61], [0.0, 0.0, 22.3], [1.69, 3.59, 22.3], [1.69, 2.39, 23.99], [0.0, 1.2, 23.99], [6.75, 0.02, 25.7], [1.69, 3.57, 25.69], [1.65, 2.42, 27.44], [0.04, 1.17, 27.47], [0.2, 9.38, 29.11], [1.47, 3.75, 29.07], [1.69, 6.9, 7.46], [6.76, 5.9, 6.94], [6.76, 9.56, 8.76], [1.69, 8.39, 8.78], [1.69, 7.16, 10.48], [0.0, 5.97, 10.46], [0.0, 4.78, 12.16], [1.69, 8.37, 12.16], [1.69, 7.17, 13.85], [0.0, 5.98, 13.85], [0.0, 4.78, 15.54], [1.69, 8.37, 15.54], [1.69, 7.17, 17.23], [0.0, 5.98, 17.23], [0.0, 9.56, 18.92], [1.69, 8.37, 18.92], [1.69, 7.17, 20.61], [0.0, 5.98, 20.61], [0.0, 4.78, 22.3], [1.69, 8.37, 22.3], [1.69, 7.17, 23.99], [0.0, 5.98, 23.99], [0.0, 4.76, 25.65], [1.69, 8.4, 25.65], [1.71, 7.12, 27.23], [6.74, 6.01, 27.25], [6.56, 5.0, 28.97], [1.91, 8.15, 28.96], [5.07, 2.12, 7.46], [3.38, 1.12, 6.94], [3.38, 4.78, 8.76], [5.07, 3.61, 8.78], [5.07, 2.38, 10.48], [3.38, 1.19, 10.46], [3.38, 0.0, 12.16], [5.07, 3.59, 12.16], [5.07, 2.39, 13.85], [3.38, 1.2, 13.85], [3.38, 0.0, 15.54], [5.07, 3.59, 15.54], [5.07, 2.39, 17.23], [3.38, 1.2, 17.23], [3.38, 4.78, 18.92], [5.07, 3.59, 18.92], [5.07, 2.39, 20.61], [3.38, 1.2, 20.61], [3.38, 0.0, 22.3], [5.07, 3.59, 22.3], [5.07, 2.39, 23.99], [3.38, 1.2, 23.99], [3.37, 0.04, 25.69], [5.09, 3.55, 25.7], [5.05, 2.35, 27.45], [3.36, 1.19, 27.44], [3.53, 9.44, 29.03], [4.9, 3.76, 29.0], [5.07, 6.9, 7.46], [3.38, 5.9, 6.94], [3.38, 9.56, 8.76], [5.07, 8.39, 8.78], [5.07, 7.16, 10.48], [3.38, 5.97, 10.46], [3.38, 4.78, 12.16], [5.07, 8.37, 12.16], [5.07, 7.17, 13.85], [3.38, 5.98, 13.85], [3.38, 4.78, 15.54], [5.07, 8.37, 15.54], [5.07, 7.17, 17.23], [3.38, 5.98, 17.23], [3.38, 9.56, 18.92], [5.07, 8.37, 18.92], [5.07, 7.17, 20.61], [3.38, 5.98, 20.61], [3.38, 4.78, 22.3], [5.07, 8.37, 22.3], [5.07, 7.17, 23.99], [3.38, 5.98, 23.99], [3.4, 4.74, 25.65], [5.05, 8.4, 25.66], [5.08, 7.2, 27.29], [3.38, 5.98, 27.27], [3.15, 4.9, 29.03], [5.24, 8.29, 29.06], [6.04, 8.84, 52.89], [3.94, 0.19, 53.58], [3.03, 9.1, 51.38], [0.73, 0.3, 51.26], [6.38, 9.09, 49.24], [4.1, 0.3, 49.27], [3.01, 9.09, 47.22], [0.73, 0.3, 47.22], [6.39, 9.1, 45.19], [4.11, 0.33, 45.19], [3.01, 9.09, 43.16], [0.73, 0.3, 43.16], [6.39, 9.1, 41.13], [4.11, 0.33, 41.13], [3.01, 9.09, 39.1], [0.73, 0.3, 39.1], [6.39, 9.1, 37.07], [4.11, 0.33, 37.07], [2.94, 9.05, 35.11], [0.7, 0.33, 35.05], [6.4, 9.11, 33.0], [4.07, 0.19, 33.09], [3.03, 0.4, 30.95], [0.6, 0.54, 31.02], [1.53, 5.66, 52.89], [6.19, 6.56, 53.58], [5.28, 5.91, 51.38], [2.98, 6.68, 51.26], [1.88, 5.9, 49.24], [6.35, 6.67, 49.27], [5.26, 5.9, 47.22], [2.98, 6.68, 47.22], [1.88, 5.92, 45.19], [6.37, 6.7, 45.19], [5.26, 5.9, 43.16], [2.98, 6.68, 43.16], [1.88, 5.92, 41.13], [6.37, 6.7, 41.13], [5.26, 5.9, 39.1], [2.98, 6.68, 39.1], [1.88, 5.92, 37.07], [6.37, 6.7, 37.07], [5.3, 5.97, 34.96], [2.98, 6.65, 34.97], [1.95, 5.92, 32.84], [6.43, 6.73, 32.88], [5.71, 6.28, 30.54], [3.06, 6.31, 30.59], [3.78, 2.47, 52.89], [1.68, 3.37, 53.58], [0.77, 2.73, 51.38], [5.24, 3.49, 51.26], [4.13, 2.71, 49.24], [1.84, 3.49, 49.27], [0.76, 2.72, 47.22], [5.23, 3.49, 47.22], [4.13, 2.73, 45.19], [1.86, 3.51, 45.19], [0.76, 2.72, 43.16], [5.23, 3.49, 43.16], [4.13, 2.73, 41.13], [1.86, 3.51, 41.13], [0.76, 2.72, 39.1], [5.23, 3.49, 39.1], [4.13, 2.73, 37.07], [1.86, 3.51, 37.07], [0.73, 2.74, 35.1], [5.24, 3.54, 35.08], [4.1, 2.58, 33.17], [1.91, 3.54, 33.17], [0.71, 2.89, 31.22], [5.21, 3.69, 31.38]], "largest_force_eV_per_A": 0.017}, "run_times": ["structure search with the learned potential PET-MAD and D3 (184 atoms): 340 s on 16 vCPUs (AMD EPYC).", "r²SCAN+rVV10 potentials and edges of a bulk crystal in our DFT code, 2 runs (2 to 4 atoms): 4 to 7 s each on 16 vCPUs (AMD EPYC, Intel Xeon).", "HSE06 band edges of a bulk crystal in our DFT code, 2 runs (2 to 4 atoms): 8 to 9 s each on 16 vCPUs (AMD EPYC, Intel Xeon).", "r²SCAN+rVV10 relaxation of a slab in our DFT code, 5 runs (72 to 184 atoms): 95 to 2,912 s each on 16 vCPUs (Intel Xeon).", "r²SCAN+rVV10 single point of a slab in our DFT code, 5 runs (72 to 184 atoms): 45 to 416 s each on 16 vCPUs (AMD EPYC, Intel Xeon)."]}